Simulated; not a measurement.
{"title": "Ordered monolayers of R–NH₂ (R = octadecyl) on bare Ti(0001)", "method": "Plane-wave PAW DFT in VASP 6.6.1, at 0 K with no vibrations. rev-vdW-DF2 relaxed the structures, and r²SCAN+rVV10, optB88-vdW and BEEF-vdW are single points on those. The three vdW-DFs use VASP's recommended PAW datasets at 500 eV, and r²SCAN+rVV10 harder ones at 600 eV. The single points have real-space projectors, a dipole correction and on a metal a finer mesh of k-points than the relaxations. Smearing is Gaussian, of 0.15 eV on a metal and otherwise 0.03, and energies are extrapolated to none. At each density, rigid molecules with extended chains were packed from random starts, the learned potential PET-MAD-S with D3 relaxed and varied the best of those, and DFT relaxed the lowest few. The free molecule is the lowest of up to four conformers, with its chain extended.", "known_errors": "This kind of calculation missed our marks against measured monolayers, each of which was compared at its measured density, or else at the one with the lowest energy per molecule. For 33 layers the change of work function was off by 0.5 to 0.6 eV (69 to 87%, by the functional), mostly too negative, which is about as poor as guessing one value. Only 8 of those were measured from a clean face, and there rev-vdW-DF2 was off by 0.4 eV (56%). The tilts of 22 were off by 23° (109%), mostly too large. The thicknesses of 13 were off by 18%, and the densities of 18 by 19%, both mostly too small. The energies are unchecked. A second, harder search of 55 random layers found a packing over 0.1 eV lower for 3 of them, by up to 0.3 eV (16%). It moved their changes of work function, which depend strongly on the packing, by about 0.14 eV (12%) on average, and by up to 1.6 eV. Finer k-points moved 16 layers' energies by at most 0.02 eV (0.3% on average). The layer is a perfect crystal with at most three molecules in its cell, on a flat face. So small a cell can space the heads unevenly, which overstates a layer's crowding. A real layer has disordered chains, domains and pinholes, and may rebuild the face, as thiolates do on Cu, Ag and Au by binding adatoms. The search started from the stated form of the head, with acidic protons free to move, so another form may be lower. No barrier to forming the layer, or to its falling apart, was calculated. The energies leave out the entropy that a gas loses on binding, and any solvent, so they don't by themselves say which density forms. ", "face": {"name": "bare Ti(0001)", "made": "The slab was cut from the bulk crystal, with 4 atomic layers. The lowest 2 are held at the bulk's places. It keeps the lattice constants of r²SCAN+rVV10, and was relaxed again in each layer's own cell.", "caveat": "This slab's lowest state is magnetic in r²SCAN+rVV10, and more weakly so in RPBE, which wasn't checked against a measurement. The values here are with no spin."}, "molecule": {"formula": "C₁₈H₃₉N", "smiles": "NCCCCCCCCCCCCCCCCCC", "R": "octadecyl"}, "equation": "R–NH₂ → RNH₂*", "notation": "* marks what is on the face, and a negative energy is downhill from the clean face and the gas. A tilt is from the face's normal, and the thickness runs from the clean face's highest atom to each molecule's highest, both other than H, and is averaged over the cell's molecules. The change of work function is that of the vacuum level over the face, against that under the slab.", "layers": [{"molecules_per_nm²": 5.39, "area_per_molecule_Å²": 18.6, "molecules_in_the_cell": 2, "k_points": "6×9", "energy_of_the_equation_per_molecule_eV": {"rev-vdW-DF2": -2.45, "r²SCAN+rVV10": -2.56, "optB88-vdW": -3.09, "BEEF-vdW": -1.92}, "energy_per_area_in_rev-vdW-DF2_eV_per_nm²": -13.2, "change_of_work_function_eV": {"rev-vdW-DF2": -2.87, "r²SCAN+rVV10": -3.13, "optB88-vdW": -2.89, "BEEF-vdW": -2.76}, "work_function_of_the_clean_slab_eV": {"rev-vdW-DF2": 4.55, "r²SCAN+rVV10": 4.62, "optB88-vdW": 4.58, "BEEF-vdW": 4.53}, "tilt_of_each_tail_degrees": [19, 18], "thickness_Å": 24.3, "gauche_bonds_within_the_cell's_tails": 0, "each_molecule's_bonds_to_the_face_Å": ["N–Ti 2.24", "N–Ti 2.25"], "packings_relaxed_with_the_potential": 80, "DFT's_other_packings_above_it_eV_per_molecule": [0.04, 0.05], "doubts": ["Some of these results are doubtful; see the notes after them."], "notes_on_the_results": {"doubts": ["A run with spin in rev-vdW-DF2, on the relaxations' k-points, kept 2.7 μB a cell, which the values leave out."]}}, {"molecules_per_nm²": 4.49, "area_per_molecule_Å²": 22.3, "molecules_in_the_cell": 1, "k_points": "9×9", "energy_of_the_equation_per_molecule_eV": {"rev-vdW-DF2": -2.54, "r²SCAN+rVV10": -2.71, "optB88-vdW": -3.19, "BEEF-vdW": -1.94}, "energy_per_area_in_rev-vdW-DF2_eV_per_nm²": -11.4, "change_of_work_function_eV": {"rev-vdW-DF2": -2.7, "r²SCAN+rVV10": -2.95, "optB88-vdW": -2.72, "BEEF-vdW": -2.64}, "work_function_of_the_clean_slab_eV": {"rev-vdW-DF2": 4.59, "r²SCAN+rVV10": 4.62, "optB88-vdW": 4.59, "BEEF-vdW": 4.53}, "tilt_of_each_tail_degrees": [40], "thickness_Å": 20.3, "gauche_bonds_within_the_cell's_tails": 0, "each_molecule's_bonds_to_the_face_Å": ["N–Ti 2.24"], "packings_relaxed_with_the_potential": 58, "DFT's_other_packings_above_it_eV_per_molecule": [0.01, 0.01], "doubts": ["Some of these results are doubtful; see the notes after them."], "notes_on_the_results": {"doubts": ["A run with spin in rev-vdW-DF2, on the relaxations' k-points, kept 2.3 μB a cell, which the values leave out."]}}, {"molecules_per_nm²": 3.85, "area_per_molecule_Å²": 26.0, "molecules_in_the_cell": 2, "k_points": "4×8", "energy_of_the_equation_per_molecule_eV": {"rev-vdW-DF2": -2.6, "r²SCAN+rVV10": -2.78, "optB88-vdW": -3.24, "BEEF-vdW": -1.99}, "energy_per_area_in_rev-vdW-DF2_eV_per_nm²": -10.0, "change_of_work_function_eV": {"rev-vdW-DF2": -2.42, "r²SCAN+rVV10": -2.61, "optB88-vdW": -2.42, "BEEF-vdW": -2.38}, "work_function_of_the_clean_slab_eV": {"rev-vdW-DF2": 4.58, "r²SCAN+rVV10": 4.62, "optB88-vdW": 4.58, "BEEF-vdW": 4.53}, "tilt_of_each_tail_degrees": [49, 49], "thickness_Å": 17.6, "gauche_bonds_within_the_cell's_tails": 0, "each_molecule's_bonds_to_the_face_Å": ["N–Ti 2.21", "N–Ti 2.24"], "packings_relaxed_with_the_potential": 80, "DFT's_other_packings_above_it_eV_per_molecule": [0.04], "doubts": ["Some of these results are doubtful; see the notes after them."], "notes_on_the_results": {"doubts": ["A run with spin in rev-vdW-DF2, on the relaxations' k-points, kept 4.1 μB a cell, which the values leave out."]}}], "between_the_densities": {"molecules_per_nm²_with_the_lowest_energy_per_molecule": {"rev-vdW-DF2": 3.85, "r²SCAN+rVV10": 3.85, "optB88-vdW": 3.85, "BEEF-vdW": 3.85}, "one_density_is_within_0.05_eV_of_the_lowest_in_every_method": true, "energy_of_each_added_molecule_eV": {"from 3.85 to 4.49 per nm²": {"rev-vdW-DF2": -2.2, "r²SCAN+rVV10": -2.3, "optB88-vdW": -2.9, "BEEF-vdW": -1.7}, "from 4.49 to 5.39 per nm²": {"rev-vdW-DF2": -1.9, "r²SCAN+rVV10": -1.8, "optB88-vdW": -2.6, "BEEF-vdW": -1.8}}, "note": "An added molecule's energy is a small difference between two layers, which magnifies their errors several times."}, "structure_of_one_layer": {"molecules_per_nm²": 4.49, "cell_Å": [[4.391, 2.535, 0.0], [-4.391, 2.535, 0.0], [0.0, 0.0, 54.0]], "atoms_Å": ["Ti 0.00 1.69 1.00 held", "Ti 1.46 0.85 3.31 held", "Ti -0.01 1.80 5.69", "Ti -2.92 3.39 7.73", "Ti 2.93 1.69 1.00 held", "Ti 0.00 3.38 3.31 held", "Ti -1.37 4.19 5.67", "Ti -0.02 3.42 8.24", "Ti -2.93 1.69 1.00 held", "Ti -1.46 0.85 3.31 held", "Ti 1.38 4.17 5.68", "Ti 2.92 3.38 7.75", "N 0.07 3.14 10.46", "C 1.27 3.53 11.24", "C 1.40 2.85 12.60", "C 2.72 3.24 13.28", "C 2.96 2.53 14.61", "C 4.30 2.90 15.25", "C 4.56 2.18 16.57", "C 5.90 2.55 17.21", "C 6.18 1.81 18.52", "C 7.51 2.19 19.15", "C 7.80 1.43 20.45", "C 9.14 1.81 21.08", "C 9.43 1.05 22.37", "C 10.77 1.42 23.00", "C 11.07 0.67 24.30", "C 12.41 1.05 24.92", "C 12.70 0.32 26.24", "C 14.05 0.69 26.84", "C 14.34 -0.02 28.16", "H -0.01 2.10 10.41", "H -0.80 3.50 10.87", "H 1.26 4.63 11.33", "H 2.14 3.28 10.61", "H 0.55 3.11 13.25", "H 1.37 1.75 12.46", "H 2.75 4.33 13.44", "H 3.56 3.02 12.59", "H 2.93 1.43 14.45", "H 2.14 2.76 15.31", "H 4.33 3.99 15.42", "H 5.12 2.68 14.54", "H 4.53 1.08 16.40", "H 3.74 2.39 17.28", "H 5.92 3.64 17.39", "H 6.72 2.35 16.49", "H 5.36 2.01 19.24", "H 6.15 0.72 18.33", "H 8.33 2.00 18.43", "H 7.53 3.28 19.35", "H 6.98 1.62 21.18", "H 7.78 0.34 20.26", "H 9.95 1.62 20.35", "H 9.16 2.90 21.28", "H 9.41 -0.04 22.17", "H 8.62 1.23 23.10", "H 10.80 2.51 23.20", "H 11.59 1.23 22.27", "H 11.04 -0.42 24.10", "H 10.25 0.86 25.02", "H 13.22 0.84 24.20", "H 12.43 2.14 25.10", "H 12.65 -0.77 26.07", "H 11.90 0.55 26.97", "H 14.85 0.46 26.10", "H 14.10 1.78 26.99", "H 14.30 -1.12 28.03", "H 13.60 0.25 28.92", "H 15.34 0.23 28.55"]}, "run_times": ["rev-vdW-DF2 relaxation of a molecule in VASP, with the learned potential PET-MAD-S choosing the steps, 2 runs (58 atoms): 467 to 495 s each on 32 vCPUs (AMD EPYC).", "single points of a molecule in VASP, in rev-vdW-DF2, optB88-vdW, BEEF-vdW (58 atoms): 461 s on 32 vCPUs (AMD EPYC).", "single points of a molecule in VASP, in r²SCAN+rVV10 (58 atoms): 605 s on 32 vCPUs (AMD EPYC).", "search over packings with the learned potential PET-MAD-S and D3, 2 runs (136 to 144 atoms): 718 to 912 s each on 32 vCPUs (AMD EPYC).", "rev-vdW-DF2 relaxation in VASP, with the learned potential PET-MAD-S choosing the steps, 9 runs (70 to 144 atoms): 1,817 to 10,751 s each on 32 vCPUs (AMD EPYC, Intel Xeon).", "rev-vdW-DF2 relaxation in VASP, with the learned potential PET-MAD-S choosing the steps, 7 runs (12 to 28 atoms): 711 to 3,232 s each on 16 vCPUs (AMD EPYC, Intel Xeon).", "single points in VASP, in rev-vdW-DF2, optB88-vdW, BEEF-vdW, 3 runs (70 to 144 atoms): 2,324 to 6,361 s each on 32 vCPUs (Intel Xeon).", "single points in VASP, in r²SCAN+rVV10, 6 runs (12 to 144 atoms): 5,582 to 26,161 s each on 32 vCPUs (AMD EPYC, Intel Xeon).", "single points in VASP, in rev-vdW-DF2, with spin, 3 runs (70 to 144 atoms): 2,060 to 3,389 s each on 32 vCPUs (AMD EPYC).", "single points in VASP, in rev-vdW-DF2, optB88-vdW, BEEF-vdW, 3 runs (12 to 28 atoms): 3,110 to 8,777 s each on 16 vCPUs (Intel Xeon).", "search over packings with the learned potential PET-MAD-S and D3 (70 atoms): 464 s on 16 vCPUs (AMD EPYC)."]}